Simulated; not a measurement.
{"formula": "La6CrSn2S14", "space_group": "P1", "property": "magnetic ground state among collinear orders", "method": {"name": "r²SCAN", "program": "dft", "known_error": "On insulators without a U in our tests, it told rightly whether a magnet has a net moment or is an antiferromagnet in 124 of 135, missed measured ordered moments by 0.4 μB on average, and gave an order to 9 of 22 that really have none. Its competing phases and elements may have used any of our builds. Put on one zero, their energies agreed within 0.13 meV per atom in nine of ten, but about one magnetic run in fifty ended in another state."}, "notes": ["The moments are spins alone, and a site's is that within a sphere whose radius is about 0.4 of its atom's shortest bond.", "The values with spin–orbit coupling rest on a further run, with no atom moved and the spins started along c. All the others leave it out."], "caution": "Some of these results are doubtful; see the notes after them.", "structure": {"cell": {"a": 6.059, "b": 10.254, "c": 10.36, "alpha": 60.85, "beta": 89.52, "gamma": 89.92}, "sites": [["La", "1a", 0, 0, 0], ["La", "1a", 0.0004, 0.0938, 0.4173], ["La", "1a", 0.0065, 0.577, 0.505], ["La", "1a", 0.5005, 0.4507, 0.2758], ["La", "1a", 0.5044, 0.3522, 0.8629], ["La", "1a", 0.5064, 0.8675, 0.7723], ["Cr", "1a", 0.2811, 0.2243, 0.6367], ["Sn", "1a", 0.4242, 0.8943, 0.3029], ["Sn", "1a", 0.9302, 0.5515, 0.9733], ["S", "1a", 0.032, 0.3856, 0.3759], ["S", "1a", 0.0552, 0.3125, 0.7827], ["S", "1a", 0.057, 0.9901, 0.7305], ["S", "1a", 0.2582, 0.1354, 0.1576], ["S", "1a", 0.2589, 0.739, 0.216], ["S", "1a", 0.2603, 0.8027, 0.544], ["S", "1a", 0.3181, 0.5586, 0.9678], ["S", "1a", 0.5014, 0.4595, 0.5491], ["S", "1a", 0.5067, 0.1374, 0.49], ["S", "1a", 0.5309, 0.0605, 0.9003], ["S", "1a", 0.7629, 0.3101, 0.1208], ["S", "1a", 0.7635, 0.7111, 0.0553], ["S", "1a", 0.7685, 0.6417, 0.7325], ["S", "1a", 0.8124, 0.8876, 0.3109]], "relaxed_in": "r²SCAN", "starting_structure": "a guess, made by putting other elements into a known structure and scaling its cell"}, "values": {"magnetic_order": "antiferromagnetic", "kind_of_order_is_decided_in_this_method": true, "net_moment_μB_per_formula_unit": 0.0, "site_moments_μB": {"Cr": [3.38, -3.38]}, "with_spin_orbit": {"sizes_of_spin_moments_μB": {"Cr": 3.38}}, "without_it_on_the_same_k_points": {"sizes_of_spin_moments_μB": {"Cr": 3.38}}, "list_of_orders_from_another_structure_or_filling": [{"order": "the ground state's order (spins opposed in all of the Cr–Cr pairs at 6.06 Å, all at 10.25 Å and all at 10.36 Å)", "energy_meV_per_magnetic_atom": -1.5}, {"order": "spins opposed in all of the Cr–Cr pairs at 6.06 Å, none at 10.25 Å and none at 10.36 Å", "energy_meV_per_magnetic_atom": -1.5}, {"order": "spins opposed in all of the Cr–Cr pairs at 6.06 Å, all at 10.25 Å and none at 10.36 Å", "energy_meV_per_magnetic_atom": -1.4}, {"order": "spins opposed in none of the Cr–Cr pairs at 6.06 Å, all at 10.25 Å and none at 10.36 Å", "energy_meV_per_magnetic_atom": -0.2}, {"order": "parallel spins", "energy_meV_per_magnetic_atom": 0}]}, "ground_state": {"method": "r²SCAN", "program": "dft", "energy_above_hull_meV_per_atom": 23}, "notes_on_the_results": {"notes": ["By their coarse meshes of k-points, the list's energies can be several meV off.", "The runs in the list of orders had another structure, spin state or filling of the orbitals than the ground state, so their energies don't measure the coupling of its spins.", "The crystal's relaxation began in space group P3 with 23 atoms in the primitive cell, and didn't keep that symmetry.", "Spins are opposed in all of the Cr–Cr pairs at 6.06 Å. The spins form alternating (111) layers, 5.0 Å apart. With its spins parallel, the net moment is 4.00 μB per formula unit, which counts the spin outside the spheres too.", "This is the lowest state found from 12 collinear starts. The list's distances and energies, per Cr, are from rougher runs with fewer k-points, on one structure close to the final one. With the two compared states relaxed and with the full k-points, this state lies 1.4 meV per Cr below parallel spins. The list leaves out further states, from −0.1 up.", "The starting structure's symmetry leaves electrons in a partly filled degenerate level, so strains that split it were tried too, and led to this state.", "Parallel spins gain 197 meV per Cr on leaving the crystal's symmetry, under which the electrons share a degenerate level's orbitals equally. That comes from filling some of those orbitals rather than others, together with the distortion, and mostly from the filling if the atoms hardly move. The comparison of the orders allows for it.", "Without a U, the gap in r²SCAN of a compound with moments on an open d shell can be several times too narrow."]}}